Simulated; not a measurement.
{"series": "Adsorption of CH4 on hexagonal La₂O₃(0001)", "what_changes": "how the surface is ended", "about": "These values are gathered from the members' own records, and the series may have further members that aren't given here. A pair of members is compared in the methods that have both. The methods disagree on it if two put it in opposite orders, each by more than any stated margin, and it's otherwise too close to tell if one is within that margin. Signs are counted likewise. A percentage is null where the mean size is within the margin. Agreement between methods doesn't show that they're right.", "quantities": [{"quantity": "adsorption energy, in eV", "methods_and_checks": ["Plane-wave PAW DFT, with one adsorbate in a periodic slab's cell. A learned potential proposed the poses, r²SCAN+rVV10 relaxed the best, and the other functionals took its lowest structure, which they relaxed again on metals and left as it was elsewhere, so another form may be lower in them. Each value is for the lowest structure found in which the adsorbate stays whole, counted from the clean slab and the free adsorbate, and is negative for binding. A member that reacted in every start, or in effect in its lowest structure, is missing. Reactions weren't searched for and no barrier was calculated, so a member with no remark on a lower product may be only metastable too. Members can also differ in their cell, as each one's coverage shows, and unlike surfaces in their slab's thickness and in how fully they're ended."], "members": [{"member": "bare hexagonal La₂O₃(0001)", "note": "0.8 per nm²; C partly bonded to the surface's La at 3.27 Å", "r²SCAN+rVV10": -0.21, "rev-vdW-DF2": -0.16, "RPBE-D3": -0.18, "HSE06-D3": -0.27, "ωB97M-V": -0.22}, {"member": "fluorinated hexagonal La₂O₃(0001), with 15.0 F per nm²", "note": "0.8 per nm²; C bonded to the surface's La at 3.19 Å; counted from a metastable form of the clean slab; its class is unchecked against measurements", "r²SCAN+rVV10": -0.23, "rev-vdW-DF2": -0.16, "RPBE-D3": -0.16, "HSE06-D3": -0.22, "ωB97M-V": -0.22}, {"member": "hydroxylated hexagonal La₂O₃(0001), with 10.0 OH per nm²", "note": "0.8 per nm²; no bond to the surface; counted from a metastable form of the clean slab; its class is unchecked against measurements", "r²SCAN+rVV10": -0.23, "rev-vdW-DF2": -0.17, "RPBE-D3": -0.25, "HSE06-D3": -0.26, "ωB97M-V": -0.23}], "agreement": {"margin": 0.05, "all methods": {"on_each_member's_sign": {"agree": 3, "disagree": 0}, "on_each_pair's_order": {"agree": 0, "disagree": 0, "too_close_to_tell": 3}}, "rev-vdW-DF2 against r²SCAN+rVV10": {"on_each_member's_sign": {"agree": 3, "disagree": 0}, "on_each_pair's_order": {"agree": 0, "disagree": 0, "too_close_to_tell": 3}, "mean_difference": 0.06, "mean_absolute_difference_as_percent_of_the_mean_size": 26.9, "mean_absolute_difference_in_changes_between_members_as_percent_of_their_mean_size": null}, "RPBE-D3 against r²SCAN+rVV10": {"on_each_member's_sign": {"agree": 3, "disagree": 0}, "on_each_pair's_order": {"agree": 0, "disagree": 0, "too_close_to_tell": 3}, "mean_difference": 0.0267, "mean_absolute_difference_as_percent_of_the_mean_size": 17.9, "mean_absolute_difference_in_changes_between_members_as_percent_of_their_mean_size": null}, "HSE06-D3 against r²SCAN+rVV10": {"on_each_member's_sign": {"agree": 3, "disagree": 0}, "on_each_pair's_order": {"agree": 0, "disagree": 0, "too_close_to_tell": 3}, "mean_difference": -0.0267, "mean_absolute_difference_as_percent_of_the_mean_size": 14.9, "mean_absolute_difference_in_changes_between_members_as_percent_of_their_mean_size": null}, "ωB97M-V against r²SCAN+rVV10": {"on_each_member's_sign": {"agree": 3, "disagree": 0}, "on_each_pair's_order": {"agree": 0, "disagree": 0, "too_close_to_tell": 3}, "mean_difference": 0.0, "mean_absolute_difference_as_percent_of_the_mean_size": 3.0, "mean_absolute_difference_in_changes_between_members_as_percent_of_their_mean_size": null}}}]}